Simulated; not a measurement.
{"formula": "Ce4PAt5", "space_group": "C2/m", "property": "magnetic ground state among collinear orders", "method": {"name": "r²SCAN+rVV10", "program": "dft", "known_error": "On compounds of Ce, Yb and the actinides in our tests, it told rightly whether a magnet has a net moment or is an antiferromagnet in 29 of 41, and gave moments to 30 of 43 that have no magnetic order. Its competing phases and elements may have used any of our builds. Put on one zero, their energies agreed within 0.13 meV per atom in nine of ten, but about one magnetic run in fifty ended in another state."}, "notes": ["The moments are spins alone, and a site's is that within a sphere whose radius is about 0.4 of its atom's shortest bond.", "A label such as Ce1 counts that element's sites, in the structure's order.", "Nearly all the compounds of At from which the hull is built are copies of like elements' compounds, so a missing competing phase is likelier than usual.", "r²SCAN leaves the 4f electron of trivalent Ce at the Fermi level, which can make an insulator a metal. A partly filled 4f shell has several states in r²SCAN, and a calculation can end in one that is up to 0.1 eV per atom above the lowest. Spin–orbit coupling, left out unless a result names it, is strong in At. In our r²SCAN tests it raised four astatides' formation energies by 0.2 eV per At atom, lowered KAtF₄'s by as much, and narrowed the astatides' gaps by up to 0.9 eV.", "r²SCAN+rVV10 can give a metal moments that are too large, or that the real one lacks, and can choose the wrong order.", "The moment on Ce is the spin alone, without the orbital moment, which opposes the spin and is usually larger."], "caution": "Some of these results are doubtful; see the notes after them.", "structure": {"cell": {"a": 19.739, "b": 4.285, "c": 9.185, "beta": 103.42}, "sites": [["Ce", "4i", 0.1458, 0, 0.0719], ["Ce", "4i", 0.5001, 0, 0.206], ["P", "2a", 0, 0, 0], ["At", "2c", 0, 0, 0.5], ["At", "4i", 0.3282, 0, 0.1895], ["At", "4i", 0.3303, 0, 0.6481]], "relaxed_in": "r²SCAN+rVV10", "starting_structure": "a guess, made by putting other elements into another crystal's structure, with its cell estimated from like compounds, by learned potentials and a fit to DFT's volumes"}, "values": {"magnetic_order": "antiferromagnetic", "kind_of_order_is_decided_in_this_method": false, "net_moment_μB_per_formula_unit": 0.0, "site_moments_μB": {"Ce1": [1.09, -1.09], "Ce2": [1.03, -1.03]}, "list_of_orders": [{"order": "the ground state's order (spins opposed in all of the Ce2–Ce2 pairs at 3.78 Å, half of the Ce1–Ce2 pairs at 4.00 Å, half of the Ce1–Ce1 pairs at 5.10 Å, all of the Ce2–Ce2 pairs at 5.37 Å and all of the Ce1–Ce2 pairs at 6.81 Å)", "energy_meV_per_magnetic_atom": -2.1}, {"order": "spins opposed in half of the Ce2–Ce2 pairs at 3.78 Å, 1/4 of the Ce1–Ce2 pairs at 4.00 Å, 1/4 of the Ce1–Ce1 pairs at 5.10 Å, half of the Ce2–Ce2 pairs at 5.37 Å and none of the Ce1–Ce2 pairs at 6.81 Å", "energy_meV_per_magnetic_atom": -1.9}, {"order": "spins opposed in all of the Ce2–Ce2 pairs at 3.78 Å, half of the Ce1–Ce2 pairs at 4.00 Å, half of the Ce1–Ce1 pairs at 5.10 Å, all of the Ce2–Ce2 pairs at 5.37 Å and none of the Ce1–Ce2 pairs at 6.81 Å", "energy_meV_per_magnetic_atom": -0.9}, {"order": "parallel spins", "energy_meV_per_magnetic_atom": 0}]}, "ground_state": {"method": "r²SCAN+rVV10", "program": "dft", "energy_above_hull_meV_per_atom": 0}, "notes_on_the_results": {"notes": ["By their coarse meshes of k-points, the list's energies can be several meV off.", "The magnetic order is undecided, since the lowest states are too close to rank with confidence. One of them has a net moment of 4.9 μB per formula unit, and the values are for another. Spins are opposed in all of the Ce2–Ce2 pairs at 3.78 Å and in half of the Ce1–Ce2 pairs at 4.00 Å.", "This is the lowest state found from 27 collinear starts. The list's distances and energies, per Ce, are from rougher runs with fewer k-points, on the structure relaxed from parallel spins. With the two compared states relaxed and with the full k-points, this state lies 3.5 meV per Ce below parallel spins. The list leaves out further states, from +0.1 up.", "A further run with spin–orbit coupling didn't finish."]}}